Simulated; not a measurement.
{"formula": "YNi2Sn3", "space_group": "I4/mmm", "property": "Bader charges", "method": {"name": "r²SCAN, with Bader's analysis of the density", "program": "our DFT code", "known_error": "In our tests on over 100 crystals, our DFT code's and VASP's mean charges of an element differed by 0.01 e in the median, and by about 0.3 e at most, in perchlorates, where our DFT code's match a calculation with all the electrons."}, "notes": ["Sites are numbered by element in the order of the structure's list, and are given only where an element's atoms differ by 0.05 e or more.", "A Bader charge is not an oxidation state: in a salt it's usually smaller, and in an alloy it also counts how the atoms share the space.", "Our own script averages the atoms' charges, and gives any maximum of the density on a bond between two like atoms of a non-metal or metalloid to those atoms.", "Electrons between the atoms, as in an electride, count as an atom's unless the density has a maximum there.", "The values leave out spin–orbit coupling."], "structure": {"cell": {"a": 4.39, "c": 25.575}, "sites": [["Y", "4e", 0, 0, 0.1606], ["Ni", "4d", 0, 0.5, 0.25], ["Ni", "4e", 0, 0, 0.3964], ["Sn", "4e", 0, 0, 0.2999], ["Sn", "8g", 0, 0.5, 0.0566]], "relaxed_in": "r²SCAN", "starting_structure": "a guess, made by putting other elements into a structure that a learned potential had relaxed, and scaling its cell"}, "values": {"mean_charges_e": {"Y": 1.72, "Ni": -0.66, "Sn": -0.13}, "charges_of_unlike_sites_e": {"Ni1": -0.61, "Ni2": -0.72, "Sn1": -0.34, "Sn2": -0.03}, "mean_basin_volumes_Å3": {"Y": 16.7, "Ni": 16.6, "Sn": 24.4}}, "ground_state": {"method": "r²SCAN", "program": "our DFT code", "energy_above_hull_meV_per_atom": 31, "magnetic_order": "none"}, "run_times": {"this_property": ["Our DFT code, r²SCAN single point with Bader charges (12 atoms, 400 k-points): 62 s on 4 vCPUs (Intel Xeon)."]}}